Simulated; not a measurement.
{"title": "Ordered monolayers of R–SH (R = dodecyl) on bare anatase TiO₂(101)", "method": "Plane-wave PAW DFT in VASP 6.6.1, at 0 K with no vibrations. rev-vdW-DF2 relaxed the structures, and r²SCAN+rVV10, optB88-vdW and BEEF-vdW are single points on those. The three vdW-DFs use VASP's recommended PAW datasets at 500 eV, and r²SCAN+rVV10 harder ones at 600 eV. The single points have real-space projectors, a dipole correction and on a metal a finer mesh of k-points than the relaxations. Smearing is Gaussian, of 0.15 eV on a metal and otherwise 0.03, and energies are extrapolated to none. At each density, rigid molecules with extended chains were packed from random starts, the learned potential PET-MAD-S with D3 relaxed and varied the best of those, and DFT relaxed the lowest few. The free molecule is the lowest of up to four conformers, with its chain extended. A second search on the potential began from the lowest arrangements of the heads and their protons that it had found with ethyl tails.", "known_errors": "This kind of calculation missed our marks against measured monolayers, each of which was compared at its measured density, or else at the one with the lowest energy per molecule. For 33 layers the change of work function was off by 0.5 to 0.6 eV (69 to 87%, by the functional), mostly too negative, which is about as poor as guessing one value. Only 8 of those were measured from a clean face, and there rev-vdW-DF2 was off by 0.4 eV (56%). The tilts of 22 were off by 23° (109%), mostly too large. The thicknesses of 13 were off by 18%, and the densities of 18 by 19%, both mostly too small. The energies are unchecked. A second, harder search of 55 random layers found a packing over 0.1 eV lower for 3 of them, by up to 0.3 eV (16%). It moved their changes of work function, which depend strongly on the packing, by about 0.14 eV (12%) on average, and by up to 1.6 eV. Finer k-points moved 16 layers' energies by at most 0.02 eV (0.3% on average). The layer is a perfect crystal with at most three molecules in its cell, on a flat face. So small a cell can space the heads unevenly, which overstates a layer's crowding. A real layer has disordered chains, domains and pinholes, and may rebuild the face, as thiolates do on Cu, Ag and Au by binding adatoms. The search started from the stated form of the head, with acidic protons free to move, so another form may be lower. No barrier to forming the layer, or to its falling apart, was calculated. The energies leave out the entropy that a gas loses on binding, and any solvent, so they don't by themselves say which density forms. ", "face": {"name": "bare anatase TiO₂(101)", "made": "The slab was cut from the bulk crystal, with 4 corrugated layers, of which the lowest is held. Its back is bare and relaxed. It keeps the lattice constants of r²SCAN+rVV10, and was relaxed again in each layer's own cell."}, "molecule": {"formula": "C₁₂H₂₆S", "smiles": "SCCCCCCCCCCCC", "R": "dodecyl"}, "equation": "R–SH → RS* + H*", "notation": "* marks what is on the face, and a negative energy is downhill from the clean face and the gas. The H* is on one of the face's anions. A tilt is from the face's normal, and the thickness runs from the clean face's highest atom to each molecule's highest, both other than H, and is averaged over the cell's molecules. The change of work function is that of the vacuum level over the face, against that under the slab. It leaves out band bending.", "layers": [{"molecules_per_nm²": 5.17, "area_per_molecule_Å²": 19.3, "molecules_in_the_cell": 2, "k_points": "3×3", "energy_of_the_equation_per_molecule_eV": {"rev-vdW-DF2": -1.66, "r²SCAN+rVV10": -1.8, "optB88-vdW": -2.16, "BEEF-vdW": -0.95}, "energy_per_area_in_rev-vdW-DF2_eV_per_nm²": -8.6, "change_of_work_function_eV": {"rev-vdW-DF2": -1.29, "r²SCAN+rVV10": -1.26, "optB88-vdW": -1.3, "BEEF-vdW": -1.25}, "tilt_of_each_tail_degrees": [31, 30], "thickness_Å": 15.0, "gauche_bonds_within_the_cell's_tails": 0, "each_molecule's_bonds_to_the_face_Å": ["S–Ti 2.47", "S–Ti 2.73"], "packings_relaxed_with_the_potential": 462, "DFT's_other_packings_above_it_eV_per_molecule": [0.03, 0.04, 0.07], "notes_on_the_results": {"doubts": ["Protons moved as it relaxed. In each cell the molecules have given 1 to the face, where by the equation they give 2. The values are of the relaxed structure."]}}, {"molecules_per_nm²": 3.45, "area_per_molecule_Å²": 29.0, "molecules_in_the_cell": 2, "k_points": "2×2", "energy_of_the_equation_per_molecule_eV": {"rev-vdW-DF2": -1.67, "r²SCAN+rVV10": -1.75, "optB88-vdW": -2.16, "BEEF-vdW": -1.26}, "energy_per_area_in_rev-vdW-DF2_eV_per_nm²": -5.8, "change_of_work_function_eV": {"rev-vdW-DF2": -1.62, "r²SCAN+rVV10": -1.65, "optB88-vdW": -1.63, "BEEF-vdW": -1.62}, "tilt_of_each_tail_degrees": [52, 53], "thickness_Å": 11.1, "gauche_bonds_within_the_cell's_tails": 0, "each_molecule's_bonds_to_the_face_Å": ["S–Ti 2.82", "S–Ti 2.72"], "packings_relaxed_with_the_potential": 461, "DFT's_other_packings_above_it_eV_per_molecule": [0.03, 0.11], "doubts": ["Some of these results are doubtful; see the notes after them."], "notes_on_the_results": {"doubts": ["Protons moved as it relaxed. In each cell the molecules have given none to the face, where by the equation they give 2. The values are of the relaxed structure."]}}, {"molecules_per_nm²": 2.58, "area_per_molecule_Å²": 38.7, "molecules_in_the_cell": 1, "k_points": "3×3", "energy_of_the_equation_per_molecule_eV": {"rev-vdW-DF2": -1.74, "r²SCAN+rVV10": -1.83, "optB88-vdW": -2.22, "BEEF-vdW": -1.35}, "energy_per_area_in_rev-vdW-DF2_eV_per_nm²": -4.5, "change_of_work_function_eV": {"rev-vdW-DF2": -1.25, "r²SCAN+rVV10": -1.27, "optB88-vdW": -1.25, "BEEF-vdW": -1.24}, "tilt_of_each_tail_degrees": [63], "thickness_Å": 8.6, "gauche_bonds_within_the_cell's_tails": 0, "each_molecule's_bonds_to_the_face_Å": ["S–Ti 2.70"], "packings_relaxed_with_the_potential": 219, "DFT's_other_packings_above_it_eV_per_molecule": [0.18], "doubts": ["Some of these results are doubtful; see the notes after them."], "notes_on_the_results": {"doubts": ["Protons moved as it relaxed. In each cell the molecules have given none to the face, where by the equation they give 1. The values are of the relaxed structure."]}}], "between_the_densities": {"molecules_per_nm²_with_the_lowest_energy_per_molecule": {"rev-vdW-DF2": 2.58, "r²SCAN+rVV10": 2.58, "optB88-vdW": 2.58, "BEEF-vdW": 2.58}, "one_density_is_within_0.05_eV_of_the_lowest_in_every_method": true, "energy_of_each_added_molecule_eV": {"from 2.58 to 3.45 per nm²": {"rev-vdW-DF2": -1.5, "r²SCAN+rVV10": -1.5, "optB88-vdW": -2.0, "BEEF-vdW": -1.0}, "from 3.45 to 5.17 per nm²": {"rev-vdW-DF2": -1.6, "r²SCAN+rVV10": -1.9, "optB88-vdW": -2.1, "BEEF-vdW": -0.3}}, "note": "An added molecule's energy is a small difference between two layers, which magnifies their errors several times."}, "structure_of_one_layer": {"molecules_per_nm²": 5.17, "cell_Å": [[1.888, 5.124, 0.0], [-7.55, 0.0, 0.0], [0.0, 0.0, 48.0]], "atoms_Å": ["O -3.78 1.53 1.00 held", "Ti -3.78 3.12 1.88 held", "O -5.66 3.63 1.66 held", "O -3.78 5.08 2.40 held", "Ti -3.78 0.34 2.41 held", "O -3.78 2.17 3.38 held", "O -5.67 5.03 4.48", "Ti -0.00 1.65 5.32", "O -5.67 2.07 5.39", "O -0.00 3.57 5.99", "Ti -5.67 3.93 6.08", "O 0.01 0.63 6.89", "O -5.67 3.55 8.05", "Ti -0.00 0.23 8.81", "O -5.67 0.62 8.94", "O -0.00 2.11 9.52", "Ti -5.67 2.47 9.68", "O -5.64 4.32 10.43", "O -5.70 2.13 11.63", "Ti -5.69 3.96 12.31", "O 0.01 4.29 12.47", "O -0.01 0.67 13.16", "Ti -5.64 1.00 13.27", "O -5.59 2.87 14.01", "O -0.00 1.53 1.00 held", "Ti -0.00 3.12 1.88 held", "O -1.89 3.63 1.66 held", "O -0.00 5.08 2.40 held", "Ti -0.00 0.34 2.41 held", "O -0.00 2.17 3.38 held", "O -1.89 5.04 4.48", "Ti -3.78 1.66 5.33", "O -1.89 2.07 5.39", "O -3.78 3.57 5.98", "Ti -1.89 3.94 6.06", "O -3.78 0.63 6.89", "O -1.90 3.55 8.03", "Ti -3.78 0.22 8.85", "O -1.89 0.61 8.93", "O -3.78 2.10 9.54", "Ti -1.89 2.49 9.61", "O -1.89 4.29 10.42", "O -1.89 2.08 11.55", "Ti -1.86 3.90 12.41", "O -3.77 4.34 12.50", "O -3.76 0.66 13.14", "Ti -1.87 1.14 13.16", "O -1.88 2.81 13.93", "S -5.68 0.11 15.58", "C -6.32 1.51 16.57", "C -6.71 1.16 18.00", "C -7.09 2.42 18.78", "C -7.44 2.20 20.25", "C -7.83 3.49 20.96", "C -8.14 3.33 22.45", "C -8.55 4.63 23.13", "C -8.83 4.50 24.62", "C -9.26 5.81 25.28", "C -9.53 5.69 26.78", "C -9.99 7.01 27.41", "C -10.28 6.91 28.90", "H -7.17 1.96 16.03", "H -5.53 2.29 16.59", "H -5.86 0.65 18.50", "H -7.54 0.43 17.99", "H -6.25 3.14 18.72", "H -7.93 2.93 18.27", "H -8.27 1.47 20.33", "H -6.59 1.73 20.77", "H -7.02 4.23 20.84", "H -8.71 3.94 20.45", "H -7.26 2.90 22.97", "H -8.95 2.58 22.58", "H -9.45 5.04 22.62", "H -7.76 5.39 22.97", "H -9.61 3.73 24.78", "H -7.93 4.11 25.13", "H -10.16 6.19 24.77", "H -8.48 6.58 25.11", "H -8.63 5.33 27.30", "H -10.31 4.92 26.95", "H -10.88 7.37 26.88", "H -9.21 7.79 27.24", "H -9.37 6.67 29.47", "H -11.01 6.11 29.10", "H -10.69 7.85 29.30", "S -7.66 5.22 15.67", "C -8.17 6.71 16.60", "C -8.58 6.41 18.04", "C -8.97 7.68 18.78", "C -9.33 7.45 20.24", "C -9.73 8.74 20.96", "C -10.04 8.54 22.45", "C -10.45 9.83 23.15", "C -10.72 9.66 24.65", "C -11.15 10.95 25.34", "C -11.42 10.79 26.83", "C -11.87 12.09 27.50", "C -12.17 11.93 28.99", "H -8.98 7.19 16.04", "H -7.31 7.40 16.56", "H -7.75 5.90 18.57", "H -9.42 5.69 18.03", "H -8.13 8.41 18.72", "H -9.81 8.17 18.25", "H -10.16 6.72 20.31", "H -8.48 6.98 20.77", "H -8.91 9.48 20.86", "H -10.60 9.19 20.46", "H -9.15 8.11 22.96", "H -10.84 7.79 22.56", "H -11.35 10.25 22.66", "H -9.66 10.60 23.01", "H -11.50 8.89 24.79", "H -9.82 9.26 25.14", "H -12.06 11.35 24.84", "H -10.37 11.73 25.18", "H -10.52 10.41 27.34", "H -12.20 10.02 26.99", "H -12.76 12.48 26.98", "H -11.09 12.87 27.37", "H -11.27 11.65 29.56", "H -12.92 11.14 29.16", "H -12.56 12.87 29.43", "H -1.39 4.74 15.56", "H -5.18 3.35 14.77"]}, "run_times": ["rev-vdW-DF2 relaxation of a molecule in VASP, with the learned potential PET-MAD-S choosing the steps, 2 runs (39 atoms): 254 to 431 s each on 32 vCPUs (AMD EPYC).", "single points of a molecule in VASP, in rev-vdW-DF2, optB88-vdW, BEEF-vdW (39 atoms): 370 s on 32 vCPUs (AMD EPYC).", "single points of a molecule in VASP, in r²SCAN+rVV10 (39 atoms): 375 s on 32 vCPUs (AMD EPYC).", "search over packings with the learned potential PET-MAD-S and D3, 12 runs (66 to 150 atoms): 519 to 1,755 s each on 32 vCPUs (AMD EPYC, Intel Xeon).", "rev-vdW-DF2 relaxation in VASP, with the learned potential PET-MAD-S choosing the steps, 12 runs (72 to 150 atoms): 470 to 13,056 s each on 32 vCPUs (AMD EPYC, Intel Xeon).", "rev-vdW-DF2 relaxation in VASP, with the learned potential PET-MAD-S choosing the steps, 3 runs (48 atoms): 906 to 5,595 s each on 16 vCPUs (AMD EPYC).", "single points in VASP, in rev-vdW-DF2, optB88-vdW, BEEF-vdW, 4 runs (72 to 150 atoms): 740 to 1,328 s each on 32 vCPUs (AMD EPYC, Intel Xeon).", "single points in VASP, in r²SCAN+rVV10, 5 runs (48 to 150 atoms): 847 to 3,293 s each on 32 vCPUs (AMD EPYC).", "single points in VASP, in rev-vdW-DF2, with spin, 3 runs (87 to 150 atoms): 704 to 892 s each on 32 vCPUs (AMD EPYC, Intel Xeon).", "single points in VASP, in rev-vdW-DF2, optB88-vdW, BEEF-vdW (48 atoms): 981 s on 16 vCPUs (AMD EPYC).", "search over packings with the learned potential PET-MAD-S and D3, 6 runs (57 to 87 atoms): 219 to 476 s each on 16 vCPUs (AMD EPYC, Intel Xeon)."]}